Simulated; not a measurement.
{"formula": "Mg3Au2Zn9", "space_group": "Immm", "property": "plasma frequency and Fermi velocity", "method": {"name": "r²SCAN", "program": "The DFT code and BoltzTraP2 26.3.1", "known_error": "In our tests on 28 metals, its plasma frequencies missed the measured ones by 13% in the median and were mostly too high, most of all in the magnets Fe and FeSn, at 1.7 and 2.6 times the measured."}, "notes": ["The sums over the Fermi surface are at 300 K, without spin–orbit coupling. The plasma frequency is Drude's, unscreened. All electrons are taken to have one mean free path λ, which isn't calculated. Correlations that make electrons heavier are left out."], "caution": "Some of these results are doubtful; see the notes after them.", "structure": {"cell": {"a": 4.24, "b": 8.666, "c": 12.714}, "sites": [["Mg", "2a", 0, 0, 0], ["Mg", "4i", 0, 0, 0.3125], ["Au", "4h", 0, 0.2106, 0.5], ["Zn", "2d", 0.5, 0, 0.5], ["Zn", "8l", 0, 0.269, 0.1252], ["Zn", "8l", 0, 0.3562, 0.3146]], "relaxed_in": "r²SCAN", "starting_structure": "a guess, made by putting other elements into a known structure and scaling its cell"}, "values": {"plasma_frequency_eV": 6.18, "rms_fermi_velocity_1e5_m_per_s": 9.62, "resistivity_times_mean_free_path_1e-16_ohm_m2": 13.3, "lowest_plasma_frequency_eV": 5.83, "highest_plasma_frequency_eV": 6.79, "resistivity_times_mean_free_path_along_best_axis_1e-16_ohm_m2": 11.3, "resistivity_times_mean_free_path_along_worst_axis_1e-16_ohm_m2": 15.1}, "ground_state": {"method": "r²SCAN", "program": "dft", "energy_above_hull_meV_per_atom": 90, "magnetic_order": "none"}, "notes_on_the_results": {"notes": ["The plasma frequency is 6.79 eV along a, 5.85 along b and 5.83 along c, with a root mean square of 6.18. On their own k-mesh, these sums have 0.26 states per eV and atom at the Fermi level.", "The resistivity times λ is 11.3 × 10⁻¹⁶ Ω m² along a, 13.9 along b and 15.1 along c, with a harmonic mean of 13.3.", "A check of the slopes at some points suggests that the interpolation makes the plasma frequency about 3% too low."]}, "run_times": {"this_property": ["r²SCAN single point with band energies, 19 runs (14 atoms, 189 k-points): from 8 s (bands at 64 k-points) to 74 s (bands at 1,241 k-points) on 16 vCPUs, summing to 12 min.", "BoltzTraP2, band interpolation and Boltzmann transport, 4 runs (14 atoms, 9 bands): from 13 s (154 irreducible k-points) to 19 s (1,031 irreducible k-points) on 4 vCPUs (AMD EPYC), summing to 61 s.", "BoltzTraP2, band interpolation and Boltzmann transport, 2 runs (14 atoms, 9 bands): 44 s (3,194 irreducible k-points) and 4.1 min (8,685 irreducible k-points) on 32 vCPUs (AMD EPYC).", "Together these used 5.9 vCPU-hours."]}}